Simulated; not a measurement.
{"property": "nucleation of a metal on a surface: a small cluster, flat against heaped", "metal": "W", "atoms": 4, "substrate": "monolayer MoTe₂", "series": ["W clusters on monolayer MoTe₂, by the number of atoms", "Clusters of 4 atoms on monolayer MoTe₂, by the metal", "Clusters of 4 W atoms, by the substrate"], "slab": "It's one free-standing layer. Its cell has 48 atoms.", "method": "Plane-wave PAW DFT, with a dipole correction, a 2×2 k-mesh and 0.03 eV of Gaussian smearing, from which the energies are extrapolated to none. r²SCAN+rVV10 (cutoff 450 eV) chose the structures. PBEsol (420 eV) and rev-vdW-DF2 (420 eV) relaxed those again wherever they give a value, with no wider search. Each of these has its own lattice constant. HSE06+D3(BJ) (420 eV) gives single points on r²SCAN+rVV10's structures. In the DFT code each final energy had a search for lower electronic states with collinear spins, which doesn't try every magnetic order. There is no spin–orbit, zero-point or thermal term, and no vibrations were calculated. The free atom is in each method's lowest state, which needn't be the real atom's.", "search": "The learned potentials PET-MAD-S v1.6.0 and PET-OMat-S v1.0.0 (with D3) and a third one relaxed 522 random, grown and altered starts, some of them as deep as the lone adatom, and any that split or came within 4.3 Å of its periodic image was dropped. r²SCAN+rVV10 at 450 eV on a 1×1 k-mesh shifted off Γ began to relax 20 of their low structures, and went on with 9, of which 5 had the full settings. A potential also chose some of the relaxations' steps, but every structure here ends on DFT's own forces (at most 0.06 eV/Å, or 0.08 in the other relaxed methods).", "definitions": "A cluster is heaped if an atom sits on top of others, or stands over 1.2 Å above one and clearly further from the slab, so an upright one counts. Any other is called flat, and can be tilted, puckered or even three-dimensional. Either may be a saddle. One under which a bond of the slab has parted counts apart, as reacted. Reactions, alloying and defects weren't searched for. But for their difference, the energies are of the lower of flat and heaped, and a positive binding is a gain.", "known_errors": "This method missed our own marks against measurements. In r²SCAN+rVV10, dimers' binding on metals had a median error of 47% (0.09 eV; always guessing the measured median gives 34%), too strong in 6 of 14, with the right sign in 10 of 11 changes over 0.1 eV. Lone atoms' binding, nearly all on metals, had a median error of 26% (0.53 eV; always guessing the measured median gives 15%), too strong in 21 of 26, with the right sign in 48 of 62 changes over 0.1 eV. Whether the flat cluster of six is the lower gave the observed wetting in 50 of 59 pairs, and wrongly said 'wets' in 9 and 'does not wet' in 0, while guessing that metals alone are wetted gets 50. No nitride, silica or passivated face was among these. A search of twice the effort from another seed, on 25 random pairs of this sort, ended over 0.1 eV lower for 8 of 129 structures and as much higher for 1 (by at most 1.2 eV, or 11% of that one's binding against free atoms). It found 6 forms that the first hadn't, and missed 3. With a denser mesh (and a metal one layer thicker) or a wider sheet, the binding per atom of 12 clusters of four against free atoms moved by at most 0.09 eV (2%). Heaped less flat moved by at most 0.11 eV (10% of its mean size), but for one case whose new search missed the lowest heap, by 2.0 eV.", "doubts": ["Some of these results are doubtful; see the notes after them."], "energies_eV": {"heaped less flat, for the whole cluster (positive if flat is lower)": {"r²SCAN+rVV10": -0.83, "PBEsol": -1.06, "rev-vdW-DF2": -0.84, "HSE06+D3(BJ)": -0.82}, "binding per atom, against lone adatoms": {"r²SCAN+rVV10": -0.64, "PBEsol": -0.2, "rev-vdW-DF2": -0.3, "HSE06+D3(BJ)": -1.19}, "binding of the last atom, against a lone adatom": {"r²SCAN+rVV10": 1.14, "PBEsol": 1.67, "rev-vdW-DF2": 1.45}, "energy per atom over the bulk metal": {"r²SCAN+rVV10": 4.01, "PBEsol": 3.81, "rev-vdW-DF2": 3.7}, "binding per atom, against free atoms": {"r²SCAN+rVV10": 4.35, "PBEsol": 5.33, "rev-vdW-DF2": 5.04, "HSE06+D3(BJ)": 4.42}, "binding against two clusters, of 2 and 2 atoms": {"r²SCAN+rVV10": 5.8, "PBEsol": 6.28, "rev-vdW-DF2": 5.74, "HSE06+D3(BJ)": 5.66}}, "agreement_on_the_sign": {"heaped less flat, for the whole cluster (positive if flat is lower)": "all 4 methods agree", "binding per atom, against lone adatoms": "all 4 methods agree"}, "reacted_over_the_lowest_intact_in_r²SCAN+rVV10_eV": -9.77, "structures_in_r²SCAN+rVV10": {"surface_cell_ang": [[14.16, 0.0], [7.08, 12.26]], "flat": {"shape": "planar", "raised_atoms": 0, "distances_between_neighbours_ang": [2.32, 2.32, 2.32, 2.32, 2.74], "each_atom's_nearest_in_the_slab_ang": ["Te 2.66", "Te 2.90", "Te 2.66", "Te 2.92"], "heights_over_the_clean_slab's_highest_atom_but_H_ang": [2.51, 2.5, 2.51, 2.47], "largest_move_of_a_slab_atom_but_H_ang": 0.16, "bader_charge_e": 0.61, "atoms'_Hirshfeld_moments_muB": [-0.1, 0.5, -0.1, 0.5], "moment_of_the_cell_muB": 0.0, "highest_filled_and_lowest_empty_level_on_the_mesh_from_the_vacuum_eV": [-4.0, -3.73], "binding_within_the_cluster_lifted_off_and_frozen_eV": 13.02, "binding_of_that_frozen_cluster_to_the_slab_eV": 3.53, "distance_to_its_periodic_image_ang": 10.4, "atoms_from_its_middle_ang": ["W 0.94 1.63 0.01", "W -1.19 0.68 0.00", "W -0.94 -1.62 0.01", "W 1.19 -0.68 -0.02"], "nearest_slab_atoms_ang": ["Te 0.98 1.55 -2.65", "Te -0.85 -1.63 -2.65", "Te -2.56 1.48 -2.42", "Te 2.65 -1.53 -2.40"]}, "heaped": {"shape": "three-dimensional", "raised_atoms": 2, "distances_between_neighbours_ang": [2.28, 2.44, 2.44, 2.47, 2.47, 2.9], "each_atom's_nearest_in_the_slab_ang": ["Te 2.60, Te 2.69, Te 2.80", "Te 3.67", "Te 2.60, Te 2.69, Te 2.80", "Te 3.50"], "heights_over_the_clean_slab's_highest_atom_but_H_ang": [1.64, 3.12, 1.64, 3.37], "largest_move_of_a_slab_atom_but_H_ang": 0.25, "bader_charge_e": 0.77, "atoms'_Hirshfeld_moments_muB": [0.0, 0.0, 0.0, 0.0], "moment_of_the_cell_muB": 0.0, "highest_filled_and_lowest_empty_level_on_the_mesh_from_the_vacuum_eV": [-3.96, -3.56], "binding_within_the_cluster_lifted_off_and_frozen_eV": 12.55, "binding_of_that_frozen_cluster_to_the_slab_eV": 4.84, "distance_to_its_periodic_image_ang": 11.3, "atoms_from_its_middle_ang": ["W -0.63 -1.31 -0.80", "W -1.07 0.62 0.68", "W 0.82 1.20 -0.80", "W 0.89 -0.52 0.93"], "nearest_slab_atoms_ang": ["Te 1.17 -0.68 -2.56", "Te -2.63 -0.54 -2.43", "Te -0.85 2.55 -2.43", "Te -0.80 -3.65 -2.34", "Te 2.76 2.52 -2.34"]}, "reacted": {"shape": "planar", "distances_between_neighbours_ang": [2.81, 2.85, 2.95, 3.1], "each_atom's_nearest_in_the_slab_ang": ["Te 2.67, Mo 2.67, Te 2.72, Te 2.76, Mo 2.77, Te 2.79", "Mo 2.74, Te 2.76, Te 2.76, Te 2.81, Te 2.86, Te 2.89", "Mo 2.61, Te 2.66, Mo 2.70, Te 2.82, Te 2.82, Te 2.83", "Mo 2.52, Mo 2.56, Te 2.61, Te 2.66, Te 2.68, Mo 2.76"], "heights_over_the_clean_slab's_highest_atom_but_H_ang": [-1.46, -1.43, -0.96, -0.88], "slab_bonds_parted": {"Mo–Te": 7}, "largest_move_of_a_slab_atom_but_H_ang": 1.56, "bader_charge_e": 2.12, "atoms'_Hirshfeld_moments_muB": [0.0, 0.0, 0.0, 0.1], "moment_of_the_cell_muB": 0.0, "highest_filled_and_lowest_empty_level_on_the_mesh_from_the_vacuum_eV": [-4.15, -4.08], "distance_to_its_periodic_image_ang": 8.2, "atoms_from_its_middle_ang": ["W 2.64 0.64 -0.28", "W 1.15 -1.79 -0.25", "W -0.42 0.50 0.22", "W -3.37 0.65 0.30"], "nearest_slab_atoms_ang": ["Mo -4.71 -1.07 -0.95", "Mo -2.11 2.55 -0.87", "Mo -1.88 -1.65 -0.01", "Te -2.07 -0.24 2.39", "Te 1.42 -0.22 2.00", "Te -4.15 3.07 1.09", "Te 0.90 0.11 -2.24", "Mo 0.90 2.56 -0.91", "Te -2.46 0.01 -2.14", "Mo 1.12 -4.51 -0.56", "Te 2.87 3.04 1.07", "Mo 4.93 2.15 -0.62", "Te -5.83 -0.04 1.37", "Te 4.85 0.09 1.33", "Te 2.89 -3.38 1.27", "Te -0.56 3.11 1.28", "Te 4.49 0.10 -2.34", "Te -0.63 -3.02 -2.12", "Te -0.52 -3.48 1.41", "Te 2.70 -3.12 -2.31", "Mo 4.27 -1.85 -0.51", "Mo -6.03 1.89 -0.67", "Te 3.04 3.09 -2.50"]}}, "states_in_HSE06+D3(BJ)": {"flat": {"moment_of_the_cell_muB": 0.0, "highest_filled_and_lowest_empty_level_on_the_mesh_from_the_vacuum_eV": [-4.02, -3.49]}, "heaped": {"moment_of_the_cell_muB": 0.0, "highest_filled_and_lowest_empty_level_on_the_mesh_from_the_vacuum_eV": [-4.02, -3.36]}, "clean slab": {"band_edges_from_the_vacuum_on_a_3x3_mesh_through_Gamma_eV": [-5.21, -3.7]}, "D3's_part_of_heaped_less_flat_which_can_jump_with_coordination_eV": -0.04}, "lone_adatom": {"binding_against_the_free_atom_eV": {"r²SCAN+rVV10": 4.99, "PBEsol": 5.53, "rev-vdW-DF2": 5.34, "HSE06+D3(BJ)": 5.61}, "in_r²SCAN+rVV10": {"each_atom's_nearest_in_the_slab_ang": ["Mo 2.50, Mo 2.54, Mo 2.54, Te 2.72, Te 2.72, Te 2.72"], "heights_over_the_clean_slab's_highest_atom_but_H_ang": [-1.79], "largest_move_of_a_slab_atom_but_H_ang": 0.54, "bader_charge_e": 0.54, "atoms'_Hirshfeld_moments_muB": [0.2], "moment_of_the_cell_muB": 2.0, "highest_filled_and_lowest_empty_level_on_the_mesh_from_the_vacuum_eV": [-4.12, -3.98]}}, "free_atom's_unpaired_electrons": {"r²SCAN+rVV10": 6.0, "PBEsol": 6.0, "rev-vdW-DF2": 6.0, "HSE06+D3(BJ)": 6.0}, "bulk_metal_cohesive_energy_eV": {"r²SCAN+rVV10": 8.35, "PBEsol": 9.14, "rev-vdW-DF2": 8.73}, "clean_slab_in_r²SCAN+rVV10": {"band_edges_from_the_vacuum_on_a_3x3_mesh_through_Gamma_eV": [-5.07, -3.9]}, "other_runs": "Those of the lone adatom, the clean slab and the other references are in this pair's record of two atoms, and each smaller cluster's in its own.", "notes_on_the_results": {"doubts": ["The lone adatom lies 1.8 Å below the slab's highest atom but H, and so in the surface or a hollow of it.", "In r²SCAN+rVV10 the lone adatom has sunk into the surface, while 4 of the 4 atoms of the cluster that the energies use lie over 1.5 Å higher. So its bindings against lone adatoms include the cost of bringing those up, and don't say how atoms bind when they meet on top of the surface.", "With 1, 2, 3 and 4 W a reacted structure lies lower in r²SCAN+rVV10, so the intact ones that the energies use are only metastable."]}, "run_times": ["relaxations with a learned potential, and not DFT, 5 runs (52 atoms): 1 to 11 s each on one shared H100.", "search for a cluster's structures on the learned potential PET-MAD-S v1.6.0 (52 atoms): 165 s on 8 vCPUs (AMD EPYC).", "search for a cluster's structures on the learned potential PET-OMat-S v1.0.0 (52 atoms): 215 s on 8 vCPUs (AMD EPYC).", "r²SCAN+rVV10 points of a first look at a cluster, in the DFT code, 12 runs (52 atoms): 606 to 1,157 s each on 8 vCPUs (AMD EPYC, AMD EPYC 9755, Intel Xeon).", "r²SCAN+rVV10 points of a first look at a cluster (first steps chosen on PET-MAD-S v1.6.0, corrected to them), in the DFT code, 3 runs (52 atoms): 643 to 1,407 s each on 8 vCPUs (AMD EPYC 9755, Intel Xeon).", "r²SCAN+rVV10 points of a first look at a cluster (first steps chosen on PET-OMat-S v1.0.0, corrected to them), in the DFT code, 3 runs (52 atoms): 823 to 918 s each on 8 vCPUs (Intel Xeon).", "r²SCAN+rVV10 points that relax a cluster, in the DFT code, 3 runs (52 atoms): 160 to 415 s each on 8 vCPUs (AMD EPYC, Intel Xeon).", "r²SCAN+rVV10 points that relax a cluster (first steps chosen on PET-OMat-S v1.0.0, corrected to them), in the DFT code, 3 runs (52 atoms): 61 to 268 s each on 8 vCPUs (AMD EPYC, Intel Xeon).", "r²SCAN+rVV10 points that relax a cluster (first steps chosen on PET-MAD-S v1.6.0, corrected to them), in the DFT code (52 atoms): 475 s on 8 vCPUs (AMD EPYC).", "r²SCAN+rVV10 points that relax a cluster, with the search for lower states, in the DFT code (52 atoms): 2,840 s on 16 vCPUs (Intel Xeon).", "r²SCAN+rVV10 points that relax a cluster, with the search for lower states (first steps chosen on PET-OMat-S v1.0.0, corrected to them), in the DFT code, 3 runs (52 atoms): 681 to 1,537 s each on 16 vCPUs (Intel Xeon, Intel Xeon 6975P-C).", "search for a cluster's structures at the lone adatom's depth, on the learned potential PET-MAD-S v1.6.0, 2 runs (52 atoms): 91 to 119 s each on 16 vCPUs (AMD EPYC, Intel Xeon).", "search for a cluster's structures at the lone adatom's depth, on the learned potential PET-OMat-S v1.0.0, 2 runs (52 atoms): 53 to 70 s each on 16 vCPUs (Intel Xeon).", "r²SCAN+rVV10 points of a first look at a cluster (first steps chosen on PET-MAD-S v1.6.0, corrected to them), in the DFT code (52 atoms): 26 s on one H100.", "r²SCAN+rVV10 points of a first look at a cluster (first steps chosen on PET-OMat-S v1.0.0, corrected to them), in the DFT code (52 atoms): 25 s on one H100.", "r²SCAN+rVV10 points that relax a cluster (first steps chosen on PET-OMat-S v1.0.0, corrected to them), in the DFT code (52 atoms): 15 s on one H100.", "r²SCAN+rVV10 points that relax a cluster (first steps chosen on PET-MAD-S v1.6.0, corrected to them), in the DFT code (52 atoms): 30 s on one H100.", "r²SCAN+rVV10 points that relax a cluster, with the search for lower states (first steps chosen on PET-OMat-S v1.0.0, corrected to them), in the DFT code (52 atoms): 45 s on one H100.", "PBEsol points that relax a cluster, with the search for lower states, in the DFT code (52 atoms): 644 s on 16 vCPUs (Intel Xeon).", "rev-vdW-DF2 points that relax a cluster, with the search for lower states, in the DFT code (52 atoms): 321 s on 16 vCPUs (AMD EPYC).", "HSE06+D3(BJ) single point of a cluster on its slab, with the search for lower states, in the DFT code, 2 runs (52 atoms): 6,661 to 8,108 s each on 32 vCPUs (AMD EPYC 9755).", "r²SCAN+rVV10 single points of a cluster lifted off its slab, with the search for lower states, in the DFT code, 2 runs (4 atoms): 465 to 645 s each on 8 vCPUs (AMD EPYC 9755).", "PBEsol points that relax a cluster, with the search for lower states (first steps chosen on PET-OMat-S v1.0.0, corrected to them), in the DFT code (52 atoms): 265 s on 16 vCPUs (Intel Xeon).", "rev-vdW-DF2 points that relax a cluster, with the search for lower states (first steps chosen on PET-OMat-S v1.0.0, corrected to them), in the DFT code (52 atoms): 702 s on 16 vCPUs (Intel Xeon)."]}